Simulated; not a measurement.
{"material": "amorphous Si₆₅La₂₆Ta₉ oxide", "family": "silicate, aluminate and oxynitride glasses", "design": {"Al": 0, "Mg": 0, "Sr": 0, "La": 26, "Y": 0, "Sc": 0, "Ta": 9, "Ti": 0, "nitrogen": 0}, "nominal_atomic_percent": {"Si": 22.3, "La": 8.92, "Ta": 3.09, "O": 65.69}, "method": "One small cell of this glass, which a learned potential quenched from the melt. r²SCAN in the DFT code relaxed the atoms without spin, in a cell whose volume the potential had set, and HSE06 was run on the result. A gap lies between a cell's highest filled and lowest empty levels at Γ, so tail and defect states count. The formation energy is from the elements' crystals and O₂ and N₂ molecules, with no correction. The quench is many orders of magnitude faster than any real melt's, and the glass has no hydrogen or pores, so a deposited film may be denser or lighter. This composition may crystallise or unmix when it is really melted.", "check_against_measurements": "None of these values has been checked against measurements.", "atoms_in_the_cell": {"La": 8, "O": 53, "Si": 18, "Ta": 2}, "shows_crystalline_order": false, "formation_energy_ev_per_atom": -3.15, "r2scan_gap_ev": 3.795, "hse06_gap_ev": 4.957, "relaxation": {"converged": true, "steps": 9, "energy_change_ev": -0.223, "largest_force_left_ev_per_angstrom": 0.056}, "structure_from_the_learned_potential": {"cubic_cell_side_angstrom": 10.706, "positions_angstrom": {"La": [[8.876, 2.765, 6.085], [4.305, 9.77, 5.917], [3.628, 3.681, 9.745], [6.211, 0.595, 1.601], [10.248, 7.294, 7.399], [9.375, 10.658, 9.961], [2.285, 0.086, 1.563], [1.887, 3.526, 6.373]], "O": [[4.817, 1.853, 5.378], [6.029, 2.849, 3.075], [9.712, 8.547, 1.709], [0.502, 1.618, 5.586], [6.437, 5.579, 9.68], [1.329, 5.163, 3.164], [8.56, 0.098, 1.735], [2.648, 5.503, 0.543], [8.432, 9.24, 3.899], [8.437, 6.515, 0.464], [4.487, 9.911, 0.981], [1.886, 7.14, 9.195], [0.391, 6.787, 0.579], [2.834, 8.023, 0.876], [6.412, 5.513, 3.059], [9.675, 8.796, 8.882], [5.792, 7.28, 4.911], [1.915, 5.793, 7.015], [4.223, 3.622, 7.245], [0.1, 10.357, 3.361], [4.298, 0.145, 8.423], [6.111, 10.51, 3.94], [10.31, 3.576, 2.034], [8.247, 0.726, 5.37], [5.309, 7.758, 2.166], [6.103, 7.381, 7.657], [3.48, 3.486, 3.883], [6.726, 3.617, 6.054], [2.231, 10.696, 6.955], [10.097, 4.176, 4.659], [4.103, 6.014, 8.636], [9.412, 2.005, 8.759], [9.656, 6.056, 2.718], [0.114, 9.045, 5.981], [2.009, 10.591, 9.816], [4.704, 4.295, 1.406], [5.174, 7.804, 10.194], [3.374, 8.061, 7.066], [8.806, 4.503, 9.508], [6.88, 9.23, 6.068], [3.863, 6.089, 3.381], [2.391, 2.143, 8.435], [7.309, 4.119, 0.994], [5.031, 1.929, 10.267], [4.071, 1.218, 2.741], [10.555, 4.021, 7.603], [2.168, 3.052, 1.385], [6.828, 0.151, 9.795], [2.557, 10.101, 4.376], [0.444, 3.586, 10.201], [6.104, 1.776, 7.751], [8.279, 6.91, 6.262], [0.314, 1.268, 0.84]], "Si": [[6.158, 4.213, 2.141], [10.0, 3.482, 9.027], [7.776, 5.176, 10.527], [1.91, 6.89, 0.099], [6.846, 7.572, 6.197], [4.601, 2.288, 3.797], [5.366, 6.708, 3.427], [9.704, 6.966, 1.388], [0.575, 2.839, 0.957], [9.397, 9.808, 2.718], [4.484, 8.322, 0.863], [5.526, 6.746, 9.012], [5.616, 0.953, 9.088], [7.435, 10.185, 4.803], [2.84, 6.794, 7.852], [5.476, 2.823, 6.63], [2.619, 0.518, 8.48], [10.448, 4.718, 3.208]], "Ta": [[2.971, 4.681, 2.401], [0.952, 10.506, 5.259]]}}, "structure_relaxed_by_dft": {"cubic_cell_side_angstrom": 10.706, "positions_angstrom": {"La": [[8.837, 2.751, 6.096], [4.246, 9.831, 5.939], [3.612, 3.682, 9.704], [6.226, 0.626, 1.605], [10.211, 7.38, 7.39], [9.314, 10.631, 9.962], [2.289, 0.126, 1.531], [1.881, 3.472, 6.383]], "O": [[4.811, 1.848, 5.376], [6.061, 2.853, 3.089], [9.696, 8.565, 1.693], [0.515, 1.642, 5.569], [6.494, 5.599, 9.676], [1.321, 5.079, 3.208], [8.524, 0.088, 1.737], [2.641, 5.503, 0.571], [8.405, 9.217, 3.896], [8.502, 6.48, 0.453], [4.511, 9.934, 0.952], [1.939, 7.154, 9.211], [0.431, 6.841, 0.573], [2.879, 8.024, 0.89], [6.397, 5.523, 3.036], [9.632, 8.753, 8.929], [5.775, 7.266, 4.906], [1.984, 5.717, 7.074], [4.229, 3.568, 7.284], [0.05, 10.362, 3.365], [4.296, 0.15, 8.403], [6.096, 10.508, 3.922], [10.278, 3.615, 1.979], [8.231, 0.726, 5.327], [5.338, 7.8, 2.184], [6.124, 7.388, 7.66], [3.525, 3.503, 3.887], [6.702, 3.633, 6.038], [2.192, 10.703, 6.974], [10.014, 4.164, 4.622], [4.153, 6.004, 8.655], [9.424, 1.96, 8.759], [9.709, 6.091, 2.72], [0.053, 9.148, 6.016], [2.043, 10.57, 9.846], [4.692, 4.257, 1.422], [5.212, 7.805, 10.212], [3.377, 8.035, 7.063], [8.813, 4.429, 9.529], [6.853, 9.243, 6.063], [3.852, 6.124, 3.338], [2.357, 2.125, 8.478], [7.301, 4.113, 1.001], [5.003, 1.958, 10.211], [4.08, 1.239, 2.73], [10.554, 3.989, 7.603], [2.143, 3.044, 1.425], [6.807, 0.167, 9.817], [2.546, 10.146, 4.373], [0.469, 3.547, 10.184], [6.149, 1.748, 7.728], [8.264, 6.918, 6.22], [0.309, 1.265, 0.856]], "Si": [[6.144, 4.206, 2.14], [10.023, 3.428, 9.016], [7.808, 5.153, 10.533], [1.959, 6.901, 0.105], [6.845, 7.591, 6.187], [4.621, 2.285, 3.803], [5.369, 6.721, 3.421], [9.743, 6.986, 1.378], [0.568, 2.837, 0.953], [9.353, 9.805, 2.721], [4.516, 8.346, 0.868], [5.561, 6.756, 9.021], [5.612, 0.955, 9.067], [7.416, 10.179, 4.789], [2.879, 6.772, 7.871], [5.491, 2.807, 6.634], [2.617, 0.502, 8.492], [10.415, 4.703, 3.199]], "Ta": [[2.965, 4.684, 2.423], [0.912, 10.541, 5.216]]}}, "run_times": ["a learned potential's quench at 7 K/ps in LAMMPS, 4 melts to a run, 4 runs (399 to 400 atoms): 3,709 to 4,200 s each on 4 vCPUs (AMD EPYC).", "a learned potential's quench of 6 small cells in LAMMPS (82 atoms): 205 s on 4 vCPUs (AMD EPYC).", "r²SCAN relaxation, 6 runs (81 to 82 atoms): 50 to 122 s each on 16 vCPUs (AMD EPYC, Intel Xeon).", "r²SCAN single point, 6 runs (81 to 82 atoms): 7 to 18 s each on 16 vCPUs (AMD EPYC, Intel Xeon).", "HSE06 single point, 6 runs (81 to 82 atoms): 15 to 77 s each on 16 vCPUs (AMD EPYC, Intel Xeon)."]}